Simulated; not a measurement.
{"series": "Adsorption of MeSH on metals with adsorbed O", "what_changes": "the metal, with its usual cover of O", "about": "These values are gathered from the members' own records, and the series may have further members that aren't given here. A pair of members is compared in the methods that have both. The methods disagree on it if two put it in opposite orders, each by more than any stated margin, and it's otherwise too close to tell if one is within that margin. Signs are counted likewise. A percentage is null where the mean size is within the margin. Agreement between methods doesn't show that they're right.", "quantities": [{"quantity": "adsorption energy, in eV", "methods_and_checks": ["Plane-wave PAW DFT, with one adsorbate in a periodic slab's cell. A learned potential proposed the poses, r²SCAN+rVV10 relaxed the best, and the other functionals took its lowest structure, which they relaxed again on metals and left as it was elsewhere, so another form may be lower in them. Each value is for the lowest structure found in which the adsorbate stays whole, counted from the clean slab and the free adsorbate, and is negative for binding. A member that reacted in every start, or in effect in its lowest structure, is missing. Reactions weren't searched for and no barrier was calculated, so a member with no remark on a lower product may be only metastable too. Members can also differ in their cell, as each one's coverage shows, and unlike surfaces in their slab's thickness and in how fully they're ended."], "members": [{"member": "Mo(110), with half a layer of O in threefold hollows (2×1)", "note": "0.9 per nm²; S bonded to the surface's Mo at 2.58 Å, hydrogen-bonded; the search also met a lower product of a reaction, at -2.30 eV in r²SCAN+rVV10; its class is unchecked against measurements", "r²SCAN+rVV10": -1.17, "rev-vdW-DF2": -1.07, "vdW-DF2": -0.76, "RPBE": -0.3}, {"member": "Ru(0001), with a quarter layer of O in hcp hollows (2×2)", "note": "1.0 per nm²; S bonded to the surface's Ru at 2.39 Å, hydrogen-bonded; its class is unchecked against measurements", "r²SCAN+rVV10": -1.65, "rev-vdW-DF2": -1.5, "vdW-DF2": -1.08, "RPBE": -0.68}, {"member": "W(110), with half a layer of O in threefold hollows (2×1)", "note": "0.9 per nm²; S bonded to the surface's W at 2.45 Å; the search also met a lower product of a reaction, at -2.48 eV in r²SCAN+rVV10; its class is unchecked against measurements", "r²SCAN+rVV10": -1.16, "rev-vdW-DF2": -1.01, "vdW-DF2": -0.71, "RPBE": -0.21}, {"member": "Ir(111), with a quarter layer of O in fcc hollows (2×2)", "note": "1.0 per nm²; S bonded to the surface's Ir at 2.32 Å; its class is unchecked against measurements", "r²SCAN+rVV10": -1.81, "rev-vdW-DF2": -1.6, "vdW-DF2": -1.11, "RPBE": -0.77}], "agreement": {"margin": 0.05, "all methods": {"on_each_member's_sign": {"agree": 4, "disagree": 0}, "on_each_pair's_order": {"agree": 4, "disagree": 0, "too_close_to_tell": 2}}, "rev-vdW-DF2 against r²SCAN+rVV10": {"on_each_member's_sign": {"agree": 4, "disagree": 0}, "on_each_pair's_order": {"agree": 5, "disagree": 0, "too_close_to_tell": 1}, "mean_difference": 0.152, "mean_absolute_difference_as_percent_of_the_mean_size": 10.5, "mean_absolute_difference_in_changes_between_members_as_percent_of_their_mean_size": 13.6}, "vdW-DF2 against r²SCAN+rVV10": {"on_each_member's_sign": {"agree": 4, "disagree": 0}, "on_each_pair's_order": {"agree": 4, "disagree": 0, "too_close_to_tell": 2}, "mean_difference": 0.532, "mean_absolute_difference_as_percent_of_the_mean_size": 36.8, "mean_absolute_difference_in_changes_between_members_as_percent_of_their_mean_size": 40.7}, "RPBE against r²SCAN+rVV10": {"on_each_member's_sign": {"agree": 4, "disagree": 0}, "on_each_pair's_order": {"agree": 5, "disagree": 0, "too_close_to_tell": 1}, "mean_difference": 0.957, "mean_absolute_difference_as_percent_of_the_mean_size": 66.1, "mean_absolute_difference_in_changes_between_members_as_percent_of_their_mean_size": 21.8}}}]}